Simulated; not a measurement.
{"formula": "RaGa2Se4", "space_group": "Cccm", "property": "Bader charges", "method": {"name": "r²SCAN+rVV10, with Bader's analysis of the density", "program": "our DFT code", "known_error": "In our tests on over 100 crystals, our DFT code's and VASP's mean charges of an element differed by 0.01 e in the median, and by about 0.3 e at most, in perchlorates, where our DFT code's match a calculation with all the electrons."}, "notes": ["A Bader charge is not an oxidation state: in a salt it's usually smaller, and in an alloy it also counts how the atoms share the space.", "Our own script averages the atoms' charges, and gives any maximum of the density on a bond between two like atoms of a non-metal or metalloid to those atoms.", "The values leave out spin–orbit coupling.", "The remaining notes are on the crystal's structure and ground state.", "Nearly all the compounds of Ra from which the hull is built are copies of like elements' compounds, so a missing competing phase is likelier than usual.", "The gap in r²SCAN+rVV10 is typically 20 to 30% too narrow, by our tests.", "With spin–orbit coupling a gap in r²SCAN+rVV10 is usually too narrow, so it needn't be nearer the real one than the gap without."], "structure": {"cell": {"a": 6.272, "b": 11.544, "c": 11.594}, "sites": [["Ra", "4a", 0, 0, 0.25], ["Ga", "8l", 0.0005, 0.2561, 0], ["Se", "8k", 0.25, 0.25, 0.1592], ["Se", "8l", 0.2423, 0.9096, 0]], "relaxed_in": "r²SCAN+rVV10", "starting_structure": "a guess, made by putting other elements into another crystal's structure, with its cell estimated from like compounds, by learned potentials and a fit to DFT's volumes"}, "values": {"mean_charges_e": {"Ra": 1.54, "Ga": 1.08, "Se": -0.93}, "mean_basin_volumes_Å3": {"Ra": 31.9, "Ga": 14.1, "Se": 36.3}}, "ground_state": {"method": "r²SCAN+rVV10", "program": "our DFT code", "energy_above_hull_meV_per_atom": 0, "magnetic_order": "none"}, "notes_on_the_results": {"notes": ["The basins leave out 2% of the cell, where the density is under 0.001 electrons per bohr³."]}, "run_times": {"this_property": ["Our DFT code, r²SCAN+rVV10 single point with Bader charges (14 atoms, 108 k-points): 11 s on 16 vCPUs (AMD EPYC)."]}}